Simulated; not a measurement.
{"series": "Single impacts of Ne at 50 eV on fluorinated monoclinic HfO₂(-111), with 18.3 F per nm², along the normal", "what_changes": "the aim", "about": "These values are gathered from the members' own records, and the series may have further members that aren't given here. A pair of members is compared in the methods that have both. The methods disagree on it if two put it in opposite orders, each by more than any stated margin, and it's otherwise too close to tell if one is within that margin. Signs are counted likewise. A percentage is null where the mean size is within the margin. Agreement between methods doesn't show that they're right.", "quantities": [{"quantity": "the share of its energy that the projectile takes away, in %", "methods_and_checks": ["Each value is from one trajectory of a neutral atom into a slab at rest, by Born–Oppenheimer dynamics in VASP in the functional that is named. It hasn't been checked against measurements. The periodic cells are small, which can change what leaves and the damage. Such cells were tested against much larger ones with Ar, on a learned potential. Where either cell lost an atom off its top, both lost as many in about 70%. The counts of broken bonds differed by 28% of their mean. Bonds are judged by distance."], "members": [{"member": "a point 0.1 Å from the highest Hf atom", "note": "In r²SCAN: The Ne is reflected, and keeps 10.15 eV (20.3% of its energy). Knocked off the top: F. Once relaxed, atoms of the slab that have moved by over 1 Å: 2 F (the deepest began 0.7 Å beneath the host's top), of which 1 took a like atom's place. The furthest move is 2.56 Å. Bonds between its remaining atoms that are broken: 3 Hf–O and 2 Hf–F. New ones: 4 Hf–F and 2 Hf–O (2.13 to 2.72 Å).", "r²SCAN": 20.3}, {"member": "point 1 of an evenly scattered sequence", "note": "In r²SCAN: The Ne is still trapped at the end, and once relaxed lies 1.5 Å beneath the host's top, 2.31 Å from the nearest F. Nothing leaves within 465 fs. Once relaxed, atoms of the slab that have moved by over 1 Å: 1 Hf, 3 O and 3 F (the deepest began 2.7 Å beneath the host's top), of which 2 took a like atom's place. The furthest move is 4.66 Å. Bonds between its remaining atoms that are broken: 8 Hf–O and 8 Hf–F. New ones: 7 Hf–O and 4 Hf–F (1.88 to 2.58 Å).", "r²SCAN": 0.0}]}, {"quantity": "the projectile's greatest depth beneath the host's highest atom, in Å", "methods_and_checks": ["Each value is from one trajectory of a neutral atom into a slab at rest, by Born–Oppenheimer dynamics in VASP in the functional that is named. It hasn't been checked against measurements."], "members": [{"member": "a point 0.1 Å from the highest Hf atom", "r²SCAN": -1.35}, {"member": "point 1 of an evenly scattered sequence", "r²SCAN": 2.74}]}, {"quantity": "the greatest kinetic energy of any of the slab's atoms, in eV", "methods_and_checks": ["Each value is from one trajectory of a neutral atom into a slab at rest, by Born–Oppenheimer dynamics in VASP in the functional that is named. It hasn't been checked against measurements."], "members": [{"member": "a point 0.1 Å from the highest Hf atom", "r²SCAN": 28.54}, {"member": "point 1 of an evenly scattered sequence", "r²SCAN": 18.34}]}, {"quantity": "the potential energy at the step with the greatest force on the projectile, in eV", "methods_and_checks": ["Single points in VASP on structures from one r²SCAN trajectory for each member, counted from the slab at rest and the projectile far away. All the methods share those structures, and what an impact leaves is partly chance, so their agreement doesn't make a jump between members a trend. No such energy has been checked against a measurement."], "members": [{"member": "a point 0.1 Å from the highest Hf atom", "r²SCAN": 19.84, "r²SCAN+rVV10": 19.75, "PBEsol": 18.89, "RPBE": 19.89, "HSE06": 19.74}, {"member": "point 1 of an evenly scattered sequence", "r²SCAN": 23.06, "r²SCAN+rVV10": 22.87, "PBEsol": 21.95, "RPBE": 23.71}], "agreement": {"margin": 0.2, "all methods": {"on_each_member's_sign": {"agree": 2, "disagree": 0}, "on_each_pair's_order": {"agree": 1, "disagree": 0}}, "r²SCAN+rVV10 against r²SCAN": {"on_each_member's_sign": {"agree": 2, "disagree": 0}, "on_each_pair's_order": {"agree": 1, "disagree": 0}, "mean_difference": -0.14, "mean_absolute_difference_as_percent_of_the_mean_size": 0.7, "mean_absolute_difference_in_changes_between_members_as_percent_of_their_mean_size": 3.1}, "PBEsol against r²SCAN": {"on_each_member's_sign": {"agree": 2, "disagree": 0}, "on_each_pair's_order": {"agree": 1, "disagree": 0}, "mean_difference": -1.03, "mean_absolute_difference_as_percent_of_the_mean_size": 4.8, "mean_absolute_difference_in_changes_between_members_as_percent_of_their_mean_size": 5.0}, "RPBE against r²SCAN": {"on_each_member's_sign": {"agree": 2, "disagree": 0}, "on_each_pair's_order": {"agree": 1, "disagree": 0}, "mean_difference": 0.35, "mean_absolute_difference_as_percent_of_the_mean_size": 1.6, "mean_absolute_difference_in_changes_between_members_as_percent_of_their_mean_size": 18.6}}}, {"quantity": "the lasting energy of the relaxed slab and of all that left it, in eV", "methods_and_checks": ["Single points in VASP on structures from one r²SCAN trajectory for each member, counted from the slab at rest and the projectile far away. All the methods share those structures, and what an impact leaves is partly chance, so their agreement doesn't make a jump between members a trend. No such energy has been checked against a measurement. The periodic cells are small, which can change what leaves and the damage. Such cells were tested against much larger ones with Ar, on a learned potential. Where either cell lost an atom off its top, both lost as many in about 70%. The counts of broken bonds differed by 28% of their mean. Bonds are judged by distance."], "members": [{"member": "a point 0.1 Å from the highest Hf atom", "r²SCAN": 8.17, "r²SCAN+rVV10": 8.31, "PBEsol": 8.38, "RPBE": 7.33}, {"member": "point 1 of an evenly scattered sequence", "r²SCAN": 1.4, "r²SCAN+rVV10": 1.59, "PBEsol": 1.31, "RPBE": 0.48}], "agreement": {"margin": 0.3, "all methods": {"on_each_member's_sign": {"agree": 2, "disagree": 0}, "on_each_pair's_order": {"agree": 1, "disagree": 0}}, "r²SCAN+rVV10 against r²SCAN": {"on_each_member's_sign": {"agree": 2, "disagree": 0}, "on_each_pair's_order": {"agree": 1, "disagree": 0}, "mean_difference": 0.165, "mean_absolute_difference_as_percent_of_the_mean_size": 3.4, "mean_absolute_difference_in_changes_between_members_as_percent_of_their_mean_size": 0.7}, "PBEsol against r²SCAN": {"on_each_member's_sign": {"agree": 2, "disagree": 0}, "on_each_pair's_order": {"agree": 1, "disagree": 0}, "mean_difference": 0.06, "mean_absolute_difference_as_percent_of_the_mean_size": 3.1, "mean_absolute_difference_in_changes_between_members_as_percent_of_their_mean_size": 4.4}, "RPBE against r²SCAN": {"on_each_member's_sign": {"agree": 2, "disagree": 0}, "on_each_pair's_order": {"agree": 1, "disagree": 0}, "mean_difference": -0.88, "mean_absolute_difference_as_percent_of_the_mean_size": 18.4, "mean_absolute_difference_in_changes_between_members_as_percent_of_their_mean_size": 1.2}}}]}